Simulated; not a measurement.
{"property": "local vibrational modes of a defect", "host": "α-Al₂O₃", "formula": "Al2O3", "defect": "N on a site of O paired with a vacancy of O", "symbol": "N_O–v_O", "charge": "0", "space_group_of_the_host": "R-3c", "series": ["Local modes of N on a site of O paired with another defect, in α-Al₂O₃", "Local modes of N_O–v_O in α-Al₂O₃, by charge", "Local modes of N_O–v_O(0) across hosts"], "method": "Every value is calculated by DFT, and not measured, in the plane-wave PAW program VASP 6.6.1, and is in the meta-GGA r²SCAN unless it's under another method's name. The cell has 80 sites, on the lattice of r²SCAN in our DFT code, with one mean-value k-point, a cutoff of 500 eV and the PAW files Al, N_GW_new and O_GW_new. Each run began with a rough one in PBEsol. The form and spin that it starts from were the lowest at this charge in HSE06, in a search of many sites, shapes and spins in our DFT code, on an earlier build, in which this charge is stable for some Fermi levels. That leaves out states whose carrier spreads into the host's bands. Such a search misses a lower form in about 4% of cases. r²SCAN relaxed that start, and moved the light atom (N#1) by ±0.02 Å along three axes. The other force constants began as the perfect supercell's in r²SCAN, with guessed springs for new bonds. Those that a local mode needs were then calculated, by further moves along it, until at least 95% of it lay along calculated moves. That analysis is by our own code. To compare methods, the screened hybrid HSE06 and the GGAs PBEsol and RPBE were each set to relax the defect in that cell, and to move it there along the highest of those modes, up to three (only the highest of a degenerate set), allowing for a small change in their shape. All keep that one lattice. Each method's own would change its values. There is no dispersion term, spin–orbit coupling, temperature or zero-point expansion of the lattice.", "lab_check": "For modes of heavier atoms, r²SCAN passed a check against 45 measured lines in semiconductors, with none in an oxide. It found no mode for one. Its harmonic values of the rest were 2.0% off on average and 9% at worst, and its changes between defects in one host were 8% off, with the right sign in 269 of the 270 that were over 3%. HSE06 was about 2% off, and PBEsol and RPBE 3 to 4% too low. Over both H and heavier atoms, 45 isotope shifts were 4.6% off. Most of the measured lines were read in abstracts, reviews and tables, and no mode in a gap of the host's bands was among them.", "known_error": "In 95 defects in oxides, nitrides and other crystals with wide gaps, a cell of about twice this size changed local modes by 0.5% on average and 2.6% at most, but for one that relaxed otherwise. A 2×2×2 k-mesh changed those of about 120 defects by 0.2% on average and 3% at most. Harder PAW files at 950 eV changed 115 defects' modes by 0.5% on average and 7% at most. Moving every atom changed three defects' by at most 0.2%. A mode near a band's edge can count as local in one cell and not in another, and one can be missed if it's weakly localised, above all in a gap, or if it lies mostly on a displaced neighbour. Under 1,000 cm⁻¹ HSE06's values, which come from its forces, are now and then rough. ", "definitions": "A local mode here lies outside the perfect crystal's phonon bands (over 1% above their top, or in a gap and 2.5% clear of them), and has at least 30% of its kinetic energy on the light atoms and their neighbours. The defect's other atoms may have modes of their own, which are given apart, and only where they were calculated and lie over 2% above the bands. The point group is that of the atoms within about 3 Å of the defect, to 0.05 Å. Modes that it makes degenerate are given as one, at their mean, since the cell's shape and its k-points can split them, and can lower the point group too. Wavenumbers are harmonic unless they're called anharmonic, and are for each element's commonest isotope. Whether a mode shows in infrared absorption or Raman scattering isn't calculated. A light atom's force constants and own wavenumbers are with every other atom held, along its three principal axes, and aren't lines of a spectrum. Its quartiles are those of the wavenumbers among which its kinetic energy along that axis is shared once all atoms move. Inside the host's bands these are rough, since they rest mostly on the perfect crystal's force constants, and are no sharp lines. A small v is a vacancy.", "structure_in_r²SCAN": {"shape": "One N lies on a 4-fold site of O, with 4 Al at 1.83 to 1.88 Å. A 4-fold site of O is empty, 2.41 Å from the N.", "point_group": "C1", "atoms_Å": {"N#1": "0.000 0.000 0.000", "Al#2": "0.648 -1.509 -0.810", "Al#3": "0.542 1.169 1.356", "Al#4": "-1.693 -0.165 0.788", "Al#5": "0.532 1.167 -1.369"}, "largest_force_left_eV/Å": 0.004}, "electrons_in_r²SCAN": {"net_spin_μB": 1, "moments_in_the_atoms'_spheres_μB": {"N#1": 0.06}, "least_gap_within_one_spin_at_the_k_point_eV": 3.34, "energies_of_other_net_spins_above_it_unrelaxed_eV": {"3 μB": 6.57}}, "top_of_the_host's_phonon_bands_in_r²SCAN": "877 cm⁻¹, from the force constants of a perfect cell of 190 sites. Those lack the long-range field of the longest longitudinal optical waves, which may lie higher, or in a gap. Without that field a gap among the optical bands can also close, and a mode in it then isn't listed.", "local_modes": [{"r²SCAN_wavenumber_cm⁻¹": 930, "degeneracy": 1, "lies": "6% above the host's phonon bands", "shares_of_its_kinetic_energy": {"N#1": 0.73, "Al#2": 0.07, "Al#3": 0.02}, "moves_for_a_longest_of_1": {"N#1": "-0.35 0.64 0.69", "Al#2": "0.08 -0.17 -0.12", "Al#3": "0.00 -0.09 -0.10", "Al#4": "0.05 -0.03 -0.06", "Al#5": "0.03 -0.01 -0.05"}, "changes_of_bonds_with_those_moves": {"N#1–Al#2": 1.18, "N#1–Al#3": -0.92, "N#1–Al#4": -0.62, "N#1–Al#5": 0.24}, "direction_of_N#1's_move": "47° from the c axis", "isotopes_in_r²SCAN": [{"change": "¹⁵N in place of ¹⁴N at N#1", "wavenumber_cm⁻¹": 908, "shift_cm⁻¹": -22.2}], "by_method_cm⁻¹": {"r²SCAN": 930, "HSE06": 929, "PBEsol": 912, "RPBE": 926}, "methods'_range_as_%_of_their_mean": 1.9}], "light_atoms_in_r²SCAN": [{"atom": "N#1", "neighbours_Å": {"Al#2": 1.832, "Al#3": 1.871, "Al#4": 1.875, "Al#5": 1.876}, "principal_axes": [{"axis": "0.35 -0.63 -0.69", "force_constant_eV/Å²": 36.9, "own_wavenumber_cm⁻¹": 846, "quartiles_cm⁻¹": [800, 930, 930]}, {"axis": "-0.46 -0.76 0.46", "force_constant_eV/Å²": 25.9, "own_wavenumber_cm⁻¹": 710, "quartiles_cm⁻¹": [630, 740, 790]}, {"axis": "0.82 -0.16 0.56", "force_constant_eV/Å²": 16.2, "own_wavenumber_cm⁻¹": 560, "quartiles_cm⁻¹": [440, 560, 640]}]}], "bonds_by_method_Å": {"mean from N#1 to Al#2, Al#3, Al#4 and Al#5": {"r²SCAN": 1.863, "HSE06": 1.863, "PBEsol": 1.865, "RPBE": 1.862}}, "host_crystal": {"primitive_cell_Å": ["-4.7596 0.0000 0.0000", "2.3798 -4.1219 0.0000", "-2.3798 1.3740 4.3321"], "supercell_matrices": {"80 sites": [[-2, -2, 0], [-2, 0, 0], [0, 0, -2]]}}, "run_times": ["r²SCAN relaxation, force constants and local modes, in VASP, in the small cell (79 atoms): 1,389 s on 16 vCPUs (AMD EPYC).", "HSE06 relaxation and displacements, in VASP, in the small cell (79 atoms): 1,107 s on 32 vCPUs (AMD EPYC).", "PBEsol relaxation and displacements, in VASP, in the small cell (79 atoms): 388 s on 16 vCPUs (AMD EPYC).", "RPBE relaxation and displacements, in VASP, in the small cell (79 atoms): 531 s on 16 vCPUs (AMD EPYC).", "r²SCAN single point at another spin, in VASP, in the small cell (79 atoms): 85 s on 16 vCPUs (Intel Xeon)."]}